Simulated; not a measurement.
{"series": "Adsorption of H2S on TiN(111), beyond DFT", "what_changes": "how the surface is ended", "about": "These values are gathered from the members' own records, and the series may have further members that aren't given here. A pair of members is compared in the methods that have both. The methods disagree on it if two put it in opposite orders, each by more than any stated margin, and it's otherwise too close to tell if one is within that margin. Signs are counted likewise. A percentage is null where the mean size is within the margin. Agreement between methods doesn't show that they're right.", "quantities": [{"quantity": "adsorption energy, in eV", "methods_and_checks": ["Plane-wave PAW DFT, with one adsorbate in a periodic slab's cell. A learned potential proposed the poses, r²SCAN+rVV10 relaxed the best, and the other functionals took its lowest structure, which they relaxed again on metals and left as it was elsewhere, so another form may be lower in them. Each value is for the lowest structure found in which the adsorbate stays whole, counted from the clean slab and the free adsorbate, and is negative for binding. A member that reacted in every start, or in effect in its lowest structure, is missing. Reactions weren't searched for and no barrier was calculated, so a member with no remark on a lower product may be only metastable too. Members can also differ in their cell, as each one's coverage shows, and unlike surfaces in their slab's thickness and in how fully they're ended. The methods beyond DFT are single points on r²SCAN+rVV10's structures. The RPA takes the whole slab and PBEsol's orbitals, and rSE adds renormalised single excitations. A CCSD(T)-corrected value is RPA+rSE's on the slab, or failing that r²SCAN+rVV10's, plus CCSD(T)'s difference from it on a capped cluster."], "members": [{"member": "TiN(111), with a full layer of NH in the places of the next N", "note": "1.1 per nm²; no bond to the surface; in r²SCAN+rVV10 its class is unchecked against measurements; in RPA its class is unchecked against measurements", "RPA": -0.18, "r²SCAN+rVV10": -0.26, "rev-vdW-DF2": -0.22, "vdW-DF2": -0.21}, {"member": "TiN(111), with a full layer of O in the places of the next N", "note": "1.1 per nm²; no bond to the surface; in r²SCAN+rVV10 its class is unchecked against measurements; in RPA its class is unchecked against measurements", "RPA": -0.13, "r²SCAN+rVV10": -0.18, "rev-vdW-DF2": -0.16, "vdW-DF2": -0.19}, {"member": "TiN(111), with a full layer of O in the places of the next N, and H on one O in three", "note": "1.1 per nm²; hydrogen-bonded; in r²SCAN+rVV10 its class is unchecked against measurements; in RPA its class is unchecked against measurements", "RPA": -0.38, "r²SCAN+rVV10": -0.5, "rev-vdW-DF2": -0.47, "vdW-DF2": -0.42}], "agreement": {"margin": 0.05, "all methods": {"on_each_member's_sign": {"agree": 3, "disagree": 0}, "on_each_pair's_order": {"agree": 2, "disagree": 0, "too_close_to_tell": 1}}, "r²SCAN+rVV10 against RPA": {"on_each_member's_sign": {"agree": 3, "disagree": 0}, "on_each_pair's_order": {"agree": 2, "disagree": 0, "too_close_to_tell": 1}, "mean_difference": -0.0833, "mean_absolute_difference_as_percent_of_the_mean_size": 36.2, "mean_absolute_difference_in_changes_between_members_as_percent_of_their_mean_size": 28.0}, "rev-vdW-DF2 against RPA": {"on_each_member's_sign": {"agree": 3, "disagree": 0}, "on_each_pair's_order": {"agree": 2, "disagree": 0, "too_close_to_tell": 1}, "mean_difference": -0.0533, "mean_absolute_difference_as_percent_of_the_mean_size": 23.2, "mean_absolute_difference_in_changes_between_members_as_percent_of_their_mean_size": 24.0}, "vdW-DF2 against RPA": {"on_each_member's_sign": {"agree": 3, "disagree": 0}, "on_each_pair's_order": {"agree": 2, "disagree": 0, "too_close_to_tell": 1}, "mean_difference": -0.0433, "mean_absolute_difference_as_percent_of_the_mean_size": 18.8, "mean_absolute_difference_in_changes_between_members_as_percent_of_their_mean_size": 12.0}}}]}